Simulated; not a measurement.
{"series": "Ordered monolayers: R–SH → RS* + H*; bare monoclinic WO₃(001); 3.69 molecules per nm²", "what_changes": "the tail", "about": "These values are gathered from the members' own records, and the series may have further members that aren't given here. A pair of members is compared in the methods that have both. The methods disagree on it if two put it in opposite orders, each by more than any stated margin, and it's otherwise too close to tell if one is within that margin. Signs are counted likewise. A percentage is null where the mean size is within the margin. Agreement between methods doesn't show that they're right.", "quantities": [{"quantity": "the energy of the equation, per molecule, in eV", "methods_and_checks": ["Plane-wave PAW DFT in VASP 6.6.1, at 0 K with no vibrations. rev-vdW-DF2 relaxed the structures, and r²SCAN+rVV10, optB88-vdW and BEEF-vdW are single points on those. These calculations missed our marks against measured monolayers, as their changes of work function are off by 69 to 87%, mostly too negative, and their energies are unchecked. A second, harder search of 55 random layers found a packing over 0.1 eV lower for 3 of them, by up to 0.3 eV (16%). It moved their changes of work function, which depend strongly on the packing, by about 0.14 eV (12%) on average, and by up to 1.6 eV."], "members": [{"member": "R = ethyl", "note": "Protons moved as it relaxed. In each cell the molecules have given none to the face, where by the equation they give 2. The values are of the relaxed structure.", "rev-vdW-DF2": -1.1, "r²SCAN+rVV10": -1.19, "optB88-vdW": -1.25, "BEEF-vdW": -0.68}, {"member": "R = butyl", "note": "Protons moved as it relaxed. In each cell the molecules have given none to the face, where by the equation they give 2. The values are of the relaxed structure.", "rev-vdW-DF2": -1.2, "r²SCAN+rVV10": -1.24, "optB88-vdW": -1.4, "BEEF-vdW": -0.8}, {"member": "R = 1H,1H,2H,2H-perfluorohexyl", "note": "Protons moved as it relaxed. In each cell the molecules have given none to the face, where by the equation they give 2. The values are of the relaxed structure.", "rev-vdW-DF2": -1.37, "r²SCAN+rVV10": -1.5, "optB88-vdW": -1.73, "BEEF-vdW": -1.09}, {"member": "R = pentafluorophenyl", "note": "Protons moved as it relaxed. In each cell the molecules have given none to the face, where by the equation they give 2. The values are of the relaxed structure.", "rev-vdW-DF2": -0.91, "r²SCAN+rVV10": -1.07, "optB88-vdW": -1.2, "BEEF-vdW": -0.63}, {"member": "R = phenyl", "note": "Protons moved as it relaxed. In each cell the molecules have given none to the face, where by the equation they give 2. The values are of the relaxed structure.", "rev-vdW-DF2": -1.11, "r²SCAN+rVV10": -1.18, "optB88-vdW": -1.33, "BEEF-vdW": -0.61}, {"member": "R = benzyl", "note": "Protons moved as it relaxed. In each cell the molecules have given none to the face, where by the equation they give 2. The values are of the relaxed structure.", "rev-vdW-DF2": -1.36, "r²SCAN+rVV10": -1.43, "optB88-vdW": -1.59, "BEEF-vdW": -0.93}, {"member": "R = octyl", "note": "Protons moved as it relaxed. In each cell the molecules have given none to the face, where by the equation they give 2. The values are of the relaxed structure.", "rev-vdW-DF2": -1.51, "r²SCAN+rVV10": -1.58, "optB88-vdW": -1.87, "BEEF-vdW": -1.05}, {"member": "R = 1H,1H,2H,2H-perfluorodecyl", "note": "Protons moved as it relaxed. In each cell the molecules have given none to the face, where by the equation they give 2. The values are of the relaxed structure.", "rev-vdW-DF2": -1.62, "r²SCAN+rVV10": -1.82, "optB88-vdW": -2.21, "BEEF-vdW": -1.46}, {"member": "R = 11-aminoundecyl", "note": "Protons moved as it relaxed. In each cell the molecules have given none to the face, where by the equation they give 2. The values are of the relaxed structure.", "rev-vdW-DF2": -1.86, "r²SCAN+rVV10": -1.92, "optB88-vdW": -2.34, "BEEF-vdW": -1.33}, {"member": "R = 11-hydroxyundecyl", "note": "Protons moved as it relaxed. In each cell the molecules have given none to the face, where by the equation they give 2. The values are of the relaxed structure.", "rev-vdW-DF2": -1.92, "r²SCAN+rVV10": -1.99, "optB88-vdW": -2.39, "BEEF-vdW": -1.35}, {"member": "R = undec-10-enyl", "note": "Protons moved as it relaxed. In each cell the molecules have given none to the face, where by the equation they give 2. The values are of the relaxed structure.", "rev-vdW-DF2": -1.73, "r²SCAN+rVV10": -1.81, "optB88-vdW": -2.18, "BEEF-vdW": -1.21}, {"member": "R = undecyl", "note": "Protons moved as it relaxed. In each cell the molecules have given none to the face, where by the equation they give 2. The values are of the relaxed structure.", "rev-vdW-DF2": -1.77, "r²SCAN+rVV10": -1.84, "optB88-vdW": -2.24, "BEEF-vdW": -1.26}, {"member": "R = 12,12,12-trifluorododecyl", "note": "Protons moved as it relaxed. In each cell the molecules have given none to the face, where by the equation they give 2. The values are of the relaxed structure.", "rev-vdW-DF2": -1.87, "r²SCAN+rVV10": -1.92, "optB88-vdW": -2.37, "BEEF-vdW": -1.41}, {"member": "R = biphenyl-4-yl", "note": "Protons moved as it relaxed. In each cell the molecules have given none to the face, where by the equation they give 2. The values are of the relaxed structure.", "rev-vdW-DF2": -1.4, "r²SCAN+rVV10": -1.47, "optB88-vdW": -1.74, "BEEF-vdW": -0.94}, {"member": "R = dodecyl", "note": "Protons moved as it relaxed. In each cell the molecules have given none to the face, where by the equation they give 2. The values are of the relaxed structure.", "rev-vdW-DF2": -1.84, "r²SCAN+rVV10": -1.9, "optB88-vdW": -2.33, "BEEF-vdW": -1.32}, {"member": "R = octadecyl", "note": "Protons moved as it relaxed. In each cell the molecules have given none to the face, where by the equation they give 2. The values are of the relaxed structure.", "rev-vdW-DF2": -2.39, "r²SCAN+rVV10": -2.46, "optB88-vdW": -3.1, "BEEF-vdW": -1.72}], "agreement": {"margin": 0.1, "all methods": {"on_each_member's_sign": {"agree": 16, "disagree": 0}, "on_each_pair's_order": {"agree": 93, "disagree": 5, "too_close_to_tell": 22}}, "r²SCAN+rVV10 against rev-vdW-DF2": {"on_each_member's_sign": {"agree": 16, "disagree": 0}, "on_each_pair's_order": {"agree": 97, "disagree": 0, "too_close_to_tell": 23}, "mean_difference": -0.085, "mean_absolute_difference_as_percent_of_the_mean_size": 5.4, "mean_absolute_difference_in_changes_between_members_as_percent_of_their_mean_size": 9.2}, "optB88-vdW against rev-vdW-DF2": {"on_each_member's_sign": {"agree": 16, "disagree": 0}, "on_each_pair's_order": {"agree": 101, "disagree": 0, "too_close_to_tell": 19}, "mean_difference": -0.394, "mean_absolute_difference_as_percent_of_the_mean_size": 25.3, "mean_absolute_difference_in_changes_between_members_as_percent_of_their_mean_size": 39.7}, "BEEF-vdW against rev-vdW-DF2": {"on_each_member's_sign": {"agree": 16, "disagree": 0}, "on_each_pair's_order": {"agree": 94, "disagree": 5, "too_close_to_tell": 21}, "mean_difference": 0.448, "mean_absolute_difference_as_percent_of_the_mean_size": 28.7, "mean_absolute_difference_in_changes_between_members_as_percent_of_their_mean_size": 30.7}}}, {"quantity": "the change of work function, in eV", "methods_and_checks": ["Plane-wave PAW DFT in VASP 6.6.1, at 0 K with no vibrations. rev-vdW-DF2 relaxed the structures, and r²SCAN+rVV10, optB88-vdW and BEEF-vdW are single points on those. These calculations missed our marks against measured monolayers, as their changes of work function are off by 69 to 87%, mostly too negative, and their energies are unchecked. A second, harder search of 55 random layers found a packing over 0.1 eV lower for 3 of them, by up to 0.3 eV (16%). It moved their changes of work function, which depend strongly on the packing, by about 0.14 eV (12%) on average, and by up to 1.6 eV."], "members": [{"member": "R = ethyl", "note": "Protons moved as it relaxed. In each cell the molecules have given none to the face, where by the equation they give 2. The values are of the relaxed structure.", "rev-vdW-DF2": -1.95, "r²SCAN+rVV10": -1.98, "optB88-vdW": -1.96, "BEEF-vdW": -1.93}, {"member": "R = butyl", "note": "Protons moved as it relaxed. In each cell the molecules have given none to the face, where by the equation they give 2. The values are of the relaxed structure.", "rev-vdW-DF2": -1.93, "r²SCAN+rVV10": -1.95, "optB88-vdW": -1.93, "BEEF-vdW": -1.9}, {"member": "R = 1H,1H,2H,2H-perfluorohexyl", "note": "Protons moved as it relaxed. In each cell the molecules have given none to the face, where by the equation they give 2. The values are of the relaxed structure.", "rev-vdW-DF2": -0.58, "r²SCAN+rVV10": -0.58, "optB88-vdW": -0.57, "BEEF-vdW": -0.53}, {"member": "R = pentafluorophenyl", "note": "Protons moved as it relaxed. In each cell the molecules have given none to the face, where by the equation they give 2. The values are of the relaxed structure.", "rev-vdW-DF2": -0.21, "r²SCAN+rVV10": -0.24, "optB88-vdW": -0.19, "BEEF-vdW": -0.15}, {"member": "R = phenyl", "note": "Protons moved as it relaxed. In each cell the molecules have given none to the face, where by the equation they give 2. The values are of the relaxed structure.", "rev-vdW-DF2": -1.82, "r²SCAN+rVV10": -1.85, "optB88-vdW": -1.82, "BEEF-vdW": -1.8}, {"member": "R = benzyl", "note": "Protons moved as it relaxed. In each cell the molecules have given none to the face, where by the equation they give 2. The values are of the relaxed structure.", "rev-vdW-DF2": -2.01, "r²SCAN+rVV10": -2.03, "optB88-vdW": -2.02, "BEEF-vdW": -1.98}, {"member": "R = octyl", "note": "Protons moved as it relaxed. In each cell the molecules have given none to the face, where by the equation they give 2. The values are of the relaxed structure.", "rev-vdW-DF2": -1.85, "r²SCAN+rVV10": -1.86, "optB88-vdW": -1.85, "BEEF-vdW": -1.84}, {"member": "R = 1H,1H,2H,2H-perfluorodecyl", "note": "Protons moved as it relaxed. In each cell the molecules have given none to the face, where by the equation they give 2. The values are of the relaxed structure.", "rev-vdW-DF2": -0.46, "r²SCAN+rVV10": -0.47, "optB88-vdW": -0.46, "BEEF-vdW": -0.42}, {"member": "R = 11-aminoundecyl", "note": "Protons moved as it relaxed. In each cell the molecules have given none to the face, where by the equation they give 2. The values are of the relaxed structure.", "rev-vdW-DF2": -2.48, "r²SCAN+rVV10": -2.51, "optB88-vdW": -2.47, "BEEF-vdW": -2.44}, {"member": "R = 11-hydroxyundecyl", "note": "Protons moved as it relaxed. In each cell the molecules have given none to the face, where by the equation they give 2. The values are of the relaxed structure.", "rev-vdW-DF2": -1.39, "r²SCAN+rVV10": -1.42, "optB88-vdW": -1.39, "BEEF-vdW": -1.37}, {"member": "R = undec-10-enyl", "note": "Protons moved as it relaxed. In each cell the molecules have given none to the face, where by the equation they give 2. The values are of the relaxed structure.", "rev-vdW-DF2": -1.57, "r²SCAN+rVV10": -1.57, "optB88-vdW": -1.57, "BEEF-vdW": -1.55}, {"member": "R = undecyl", "note": "Protons moved as it relaxed. In each cell the molecules have given none to the face, where by the equation they give 2. The values are of the relaxed structure.", "rev-vdW-DF2": -1.91, "r²SCAN+rVV10": -1.92, "optB88-vdW": -1.91, "BEEF-vdW": -1.9}, {"member": "R = 12,12,12-trifluorododecyl", "note": "Protons moved as it relaxed. In each cell the molecules have given none to the face, where by the equation they give 2. The values are of the relaxed structure.", "rev-vdW-DF2": 0.13, "r²SCAN+rVV10": 0.13, "optB88-vdW": 0.14, "BEEF-vdW": 0.17}, {"member": "R = biphenyl-4-yl", "note": "Protons moved as it relaxed. In each cell the molecules have given none to the face, where by the equation they give 2. The values are of the relaxed structure.", "rev-vdW-DF2": -1.99, "r²SCAN+rVV10": -2.02, "optB88-vdW": -1.99, "BEEF-vdW": -1.96}, {"member": "R = dodecyl", "note": "Protons moved as it relaxed. In each cell the molecules have given none to the face, where by the equation they give 2. The values are of the relaxed structure.", "rev-vdW-DF2": -1.84, "r²SCAN+rVV10": -1.86, "optB88-vdW": -1.84, "BEEF-vdW": -1.83}, {"member": "R = octadecyl", "note": "Protons moved as it relaxed. In each cell the molecules have given none to the face, where by the equation they give 2. The values are of the relaxed structure.", "rev-vdW-DF2": -1.84, "r²SCAN+rVV10": -1.86, "optB88-vdW": -1.84, "BEEF-vdW": -1.83}], "agreement": {"margin": 0.3, "all methods": {"on_each_member's_sign": {"agree": 14, "disagree": 0, "too_close_to_tell": 2}, "on_each_pair's_order": {"agree": 77, "disagree": 0, "too_close_to_tell": 43}}, "r²SCAN+rVV10 against rev-vdW-DF2": {"on_each_member's_sign": {"agree": 14, "disagree": 0, "too_close_to_tell": 2}, "on_each_pair's_order": {"agree": 77, "disagree": 0, "too_close_to_tell": 43}, "mean_difference": -0.0181, "mean_absolute_difference_as_percent_of_the_mean_size": 1.2, "mean_absolute_difference_in_changes_between_members_as_percent_of_their_mean_size": 1.6}, "optB88-vdW against rev-vdW-DF2": {"on_each_member's_sign": {"agree": 14, "disagree": 0, "too_close_to_tell": 2}, "on_each_pair's_order": {"agree": 77, "disagree": 0, "too_close_to_tell": 43}, "mean_difference": 0.00187, "mean_absolute_difference_as_percent_of_the_mean_size": 0.3, "mean_absolute_difference_in_changes_between_members_as_percent_of_their_mean_size": 0.9}, "BEEF-vdW against rev-vdW-DF2": {"on_each_member's_sign": {"agree": 14, "disagree": 0, "too_close_to_tell": 2}, "on_each_pair's_order": {"agree": 77, "disagree": 0, "too_close_to_tell": 43}, "mean_difference": 0.0275, "mean_absolute_difference_as_percent_of_the_mean_size": 1.8, "mean_absolute_difference_in_changes_between_members_as_percent_of_their_mean_size": 2.2}}}]}